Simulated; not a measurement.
{"reaction": "Ni(dmap)2 + Zn(C2H5)2 → Ni(C2H5)(dmap) + Zn(C2H5)(dmap)", "what": "Exchange of ligands in the gas: dmap on Ni changes places with C2H5 on the Zn of Zn(C2H5)2.", "abbreviations": {"dmap": "1-dimethylamino-2-propoxide, C5H12NO"}, "about": "One reaction of two uncharged molecules in the gas. The first is a precursor for atomic layer or chemical vapour deposition, a fragment of one or the product of its earlier exchanges, and the other a co-reactant, etchant, by-product or radical that it may meet. Such reactions run where doses overlap, and are only analogues of those on a surface. The reaction was listed by rule, so the same pair may react faster in another way, and its molecules may never have been made. Each is taken as a monomer, though some, such as BH3 and many of Al's, dimerise. Formulas show which atoms are joined, and no multiple bonds.", "method": {"program": "PySCF 2.15.1, in Gaussian basis sets with density fitting. Elements beyond Kr have scalar-relativistic core potentials, and lighter ones no relativity.", "search": "The learned potential OrbMol-v2 searched each molecule's shapes, conformers and spins. It sought the path from random guesses with the bonds half made, and by drawing the free molecules together, and followed each saddle down on both sides. Isomers of one complex are taken to interconvert freely.", "structures": "The lowest few forms of each molecule and the lowest path's saddles were relaxed in ωB97X-D3(BJ), in def2-TZVP with def2-SVP on C and H. So were that path's intermediates, and the reactants' complex and the deepest one where the potential binds them by over 34 kJ/mol, in one whole spin. That functional also gave the harmonic vibrations (by finite differences), the dipoles, the Mayer bond orders and the Hirshfeld charges, whose free atoms are spherical, spin-restricted Hartree–Fock ones.", "energies": "Single points on those structures in def2-TZVPD, with no counterpoise correction. ωB97M-V is the main method, and each molecule has the spin that is lowest in it. Open shells are unrestricted, and so is a singlet saddle, pair's complex or molecule with a partly filled d shell, where ωB97X-D3(BJ) finds that lower. Those states were tested for stability only in that functional, from which the others start. The d⁰ molecules of Cr, Ru and Os were tested too, unless a doubt says otherwise, but are taken as open shells only where all four functionals prefer that by 8 kJ/mol or more, since exact exchange favours it. Other singlet molecules are restricted and untested. r²SCAN has no exact exchange, and usually puts barriers too low. Spin–orbit coupling is left out, but for the levels of free O, OH and halogen atoms, which are from separate first-order PBE0 runs in our DFT code.", "thermal_terms": "Ideal gases at 1 bar, of rigid rotors with unscaled harmonic vibrations, each in one conformer. The entropy of modes under about 100 cm⁻¹ is damped by Grimme's formula. All the methods share these terms."}, "known_errors": ["Against measurements on small molecules, ωB97M-V missed three of our five marks. Its reaction enthalpies are off by 7 kJ/mol on average (8%) in 27 cases with no transition metal, which passed, and by 20 (24%) in 14 with one, which missed. Its 16 rates of abstraction are off threefold on average, which passed. Its 12 other rates are off twentyfold, and their changes between like cases by 106%, which missed. The worst are its only two of transition metals: Ti(NMe2)4 with NH3 is ten million times too slow, for no known reason, and Fe(CO)4 with H2, which changes spin, 20,000 times too fast. Its 20 activation energies are off by 7 kJ/mol (42%), which missed. In that order CCSD(T), which lacks that Ti case, is off by 6%, 16%, elevenfold, eightfold and 21%. Four more cases have no calculated rate. Nearly all the rates are of silanes and germanes, and none is of Mo, W, Ru, Rh or Ir, nor of an exchange between centres, a silylation, an addition to an oxo or a transfer of O.", "In 47 random cases with a rate, most of them small, a separate search from other random starts gave one over ten times higher in 1 (2%), by 300,000 times, and over ten times lower in 2.", "DFT refines only the potential's lowest saddle for a stage, unless that fails. "], "molecules": {"Ni(dmap)2": {"spin": "singlet", "other_spins_over_it_kJ_mol": {"triplet": {"ωB97M-V": 12.9, "PW6B95-D3(BJ)": 12.9, "PBE0-D3(BJ)": 5.3, "r²SCAN-D4": 21.1}}, "reacting_bonds": ["Ni–O 1.84 Å, order 0.71; summed over that group's 2 donor atoms, 1.19"], "charges_e": ["Ni +0.17"], "dipole_D": 0.41, "symmetry_number": 2}, "Zn(C2H5)2": {"spin": "singlet", "reacting_bonds": ["Zn–C 1.96 Å, order 0.97"], "charges_e": ["Zn +0.48"], "dipole_D": 0.13, "symmetry_number": 2}, "Ni(C2H5)(dmap)": {"spin": "singlet", "other_spins_over_it_kJ_mol": {"triplet": {"ωB97M-V": 2.3, "PW6B95-D3(BJ)": 5.5, "PBE0-D3(BJ)": -4.0, "r²SCAN-D4": 22.9}}, "reacting_bonds": ["Ni–C 1.88 Å, order 0.96"], "charges_e": ["Ni +0.12"], "dipole_D": 3.93, "symmetry_number": 1}, "Zn(C2H5)(dmap)": {"spin": "singlet", "reacting_bonds": ["Zn–O 1.85 Å, order 0.83; summed over that group's 2 donor atoms, 1.06"], "charges_e": ["Zn +0.46"], "dipole_D": 4.27, "symmetry_number": 1}}, "reaction_enthalpy_at_298_K_kJ_mol": {"ωB97M-V": 72.3, "PW6B95-D3(BJ)": 69.7, "PBE0-D3(BJ)": 68.2, "r²SCAN-D4": 60.1, "range": "12.2 kJ/mol, 18% of their mean size", "signs": "agree"}, "of_which_zero_point_kJ_mol": -3.0, "reaction_entropy_at_298_K_J_mol_K": 10.5, "ωB97M-V_reaction_free_energy_at_1_bar_kJ_mol": {"100 °C": 68.2, "200 °C": 66.8, "300 °C": 65.4, "400 °C": 63.9}, "paths": [{"whole_spin": "singlet", "tries": 256, "path": "The lowest that one search found, which DFT didn't confirm whole, so it has no rate. A lower one may exist.", "another_search": "Those tries were in two searches, of which the other gave a path that DFT didn't confirm whole.", "stages": [{"no_saddle_in_DFT": "The potential has one between the reactants' complex and the products' complex. Its run crashed, or ran out of time or memory."}], "lowest_complexes_found": [{"what": "the products' complex", "enthalpy_over_the_free_reactants_at_298_K_kJ_mol": {"ωB97M-V": -112.7, "PW6B95-D3(BJ)": -106.9, "PBE0-D3(BJ)": -103.8, "r²SCAN-D4": -116.6, "range": "12.8 kJ/mol, 12% of their mean size", "signs": "agree"}, "entropy_at_298_K_J_mol_K": -202.6, "parting": ["Ni–O 1.98 Å, order 0.34; summed over that group's 2 donor atoms, 0.80", "Zn–C 4.14 Å, order 0.00"], "forming": ["Ni–C 1.91 Å, order 1.04", "Zn–O 2.02 Å, order 0.32"], "other_bonds_between_the_two": ["O–Zn 2.03 Å, order 0.43", "N–Zn 2.15 Å, order 0.31"], "charge_on_the_first_reactants_atoms_e": 0.07}, {"what": "the reactants' complex", "enthalpy_over_the_free_reactants_at_298_K_kJ_mol": {"ωB97M-V": -68.6, "PW6B95-D3(BJ)": -65.2, "PBE0-D3(BJ)": -61.6, "r²SCAN-D4": -65.3, "range": "7.0 kJ/mol, 11% of their mean size", "signs": "agree"}, "entropy_at_298_K_J_mol_K": -201.9, "parting": ["Ni–O 1.87 Å, order 0.56; summed over that group's 2 donor atoms, 1.04", "Zn–C 2.00 Å, order 0.93"], "forming": ["Ni–C 3.62 Å, order 0.00", "Zn–O 2.15 Å, order 0.21"], "charge_on_the_first_reactants_atoms_e": 0.22}]}], "doubts": ["Some of these results are doubtful; see the notes after them."], "notes_on_the_results": {"doubts": ["Ni(C2H5)(dmap) is lower as a triplet in PBE0-D3(BJ) (4 kJ/mol), but every method's values are for the singlet."]}, "run_times": ["search over shapes, conformers and spins, with the learned potential OrbMol-v2, 3 runs (27 to 39 atoms): 97 to 266 s each on 16 vCPUs (AMD EPYC, Intel Xeon).", "ωB97X-D3(BJ) relaxations and vibrations, and single points in four functionals, in PySCF (39 atoms): 8,293 s on 32 vCPUs (AMD EPYC).", "search over shapes, conformers and spins, with the learned potential OrbMol-v2 (15 atoms): 30 s on 4 vCPUs (AMD EPYC).", "ωB97X-D3(BJ) relaxations and vibrations, and single points in four functionals, in PySCF, 3 runs (15 to 27 atoms): 303 to 6,311 s each on 8 vCPUs (AMD EPYC).", "search for a reaction's path, with the learned potential OrbMol-v2 (54 atoms): 7,063 s on 16 vCPUs (AMD EPYC).", "a saddle search in PySCF, with no result as it passed its time limit, 2 runs: 60,004 s each on 32 vCPUs (AMD EPYC, Intel Xeon).", "a saddle search in PySCF, with no result as it passed its time limit, 2 runs: 60,004 s each on 60 vCPUs (Intel Xeon).", "ωB97X-D3(BJ) relaxation of a complex, its vibrations, and single points in four functionals, in PySCF, 4 runs (54 atoms): 19,588 to 59,047 s each on 32 vCPUs (AMD EPYC, Intel Xeon).", "search for a reaction's path, with the learned potential OrbMol-v2 (54 atoms): 2,790 s on 32 vCPUs (Intel Xeon)."]}